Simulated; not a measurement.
{"material": "P6/mmm YB₂(10-10) on Pnma Sr₂Sn(001)", "family": "metals on semiconductors and insulators", "design": {"substrate": "Sr2Sn", "film": "YB2", "fit": 1}, "method": "One abrupt interface between two stoichiometric slabs in vacuum, at 0 K, with the film strained to the substrate. Indices are on the axes of each space group's standard setting. Each crystal was relaxed beforehand in r²SCAN+rVV10 in VASP. The learned potential PET-MAD ranked its faces and endings, and with D3 chose the arrangement, and but for magnetic metals and some other magnets set the film's thinning and inner displacements and each slab's far face, which DFT holds as they are. r²SCAN+rVV10 in our DFT code (PAW, 480 eV, dipole correction) relaxed up to 6 Å on each side of the interface, and the same atoms of each slab alone, for up to three pairs of endings. The values are those of the pair with the highest work of separation less the cost of its two cuts, which is the potential's less what the bare slabs gain in DFT. Band edges are those of the unstrained bulk crystals in HSE06, plus any spin–orbit shift from r²SCAN in VASP, lined up by the atoms' potentials in each slab's middle, and followed to the interface along any field there.", "check_against_measurements": {"summary": "The barriers were compared with published measurements on 249 pairs, whatever face was measured and with a pair's two barriers related by its measured gap, and were 0.45 eV off for electrons and 0.53 for holes (root mean square), with the largest misses on wide gaps. Their differences between two substrates under one metal beat predicting none, though for electrons only narrowly without the gaps of over 5 eV, but those between two metals on one substrate didn't: they were 0.44 eV off against 0.38, though 70% of those measured at 0.2 eV or more had the right sign. The works were compared with those of 62 pairs, mostly from liquid drops on ceramics or glass and then raised by 28% (the median by which the solid metals' calculated surface energies exceed their liquids' measured surface tensions), and were 0.76 J/m² too high on average, most of all on nitrides, SiC and diamond, and their differences were worse than predicting none (1.04 against 0.54 J/m²). The dipole is unchecked. Where two metals' barriers were calculated to differ by 0.65 eV or more, the measured difference was typically a third of that, so a ranking of metals is the calculation's, and may not hold in real contacts. The 25 electron barriers that were calculated at 0.6 eV or less, with 1.5 eV or more for holes, were 0.5 eV too low on average. About a fifth of the library was added after this comparison: most of its magnets, ordered alloys and semimetals, every crystal of over 24 atoms, and those with Pr, Nd or a noble gas. Eleven electron barriers with those metals, seven of them Cr's, were then 0.77 eV off, or 0.43 without Cr on BN, which was 2.2 eV too low. Three more were stopped unfinished.", "properties": {"electron barrier": {"bar": "missed, with an error in a change of substrate of 0.63 eV, against a bar of 0.40 and 1.31 for predicting no change", "least_change_taken_as_resolved": "0.65 eV"}, "hole barrier": {"bar": "missed, with an error in a change of substrate of 0.80 eV, against a bar of 0.40 and 1.71 for predicting no change", "least_change_taken_as_resolved": "0.8 eV"}}, "failed": {"a barrier's change between two metals on one substrate": "an error of 0.44 eV, against a bar of 0.40 and 0.38 for predicting no change", "work of separation": "an error in a change of 1.04 J/m², against a bar of 0.45 and 0.54 for predicting no change"}}, "known_limit": "Against measurements of liquid metals on crystals with a gap, this method's works of separation did worse than predicting no change. They are those of ideal, clean faces, and can be many times the measured ones, above all on diamond, SiC and nitrides.", "warnings": ["Nothing tests how far the two crystals would react in time, or whether this interface could be grown. Other faces, endings or oxygen contents can give very different values."], "caution": "Some of these results are doubtful; see the notes after them.", "substrate": {"formula": "Sr2Sn", "space_group": "Pnma", "lattice_lengths_A": [8.388, 5.35, 10.078], "face": "(001)", "cells_in_the_ending": 1, "outer_planes_before_relaxing": "Sr, Sn at 0.7 Å, Sr at 1.1 Å, Sr at 2.6 Å", "on_the_relaxed_bare_face": "each element's outermost atom lies at a depth of 0.0 Å for Sr and 0.7 Å for Sn", "hse06_gap_eV": 0.53, "r2scan_rvv10_gap_without_spin_orbit_coupling_eV": 0.47, "spin_orbit_coupling_included": true, "bare_ionisation_energy_eV": 2.68, "bare_electron_affinity_eV": 2.16}, "film": {"formula": "YB2", "space_group": "P6/mmm", "lattice_lengths_A": [3.296, 3.296, 3.86], "face": "(10-10)", "cells_in_the_ending": 1, "outer_planes_before_relaxing": "B, B at 1.0 Å, Y at 1.9 Å, B at 2.9 Å", "on_the_relaxed_bare_face": "each element's outermost atom lies at a depth of 0.0 Å for B and 1.5 Å for Y", "note": "The lattice lengths are the unstrained crystal's, and the bare levels the strained film's.", "bare_work_function_eV": 4.94}, "fit": "7 cells of YB₂(10-10) on 2 of Sr₂Sn(001), with [1-21-6] along [100], in 89.8 Å² and 165 atoms; the film is strained by +2.0% and −1.2% in the plane and −0.1% along its normal", "values": {"electron_barrier_eV": 0.59, "hole_barrier_eV": -0.07, "work_of_separation_J_per_m2": 2.02, "shortest_distance_across_A": 2.31, "interface_dipole_eV": 2.19}, "standard_errors": {"electron_barrier_eV": 0.2, "hole_barrier_eV": 0.2, "interface_dipole_eV": 0.2}, "definitions": {"electron_barrier_eV": "The substrate's conduction edge less the Fermi level.", "hole_barrier_eV": "The Fermi level less the substrate's valence edge.", "work_of_separation_J_per_m2": "The energy to part the interface into two relaxed slabs, with the film still strained.", "shortest_distance_across_A": "The shortest distance between an atom of the substrate and one of the film.", "interface_dipole_eV": "How far joining raises the film's levels against the substrate's, from where a common vacuum level puts them.", "standard_errors": "Rough allowances for tied endings, a field in a slab, charge in r²SCAN's bands or a semimetal's gap on the k-mesh. They aren't statistical, and leave out the method's own error."}, "search": ["the learned potential PET-MAD, with D3's dispersion, relaxed 30 placings of 3 pairs of endings, and has a work of separation of 2.28 J/m² for this one", "Sr₂Sn ends, before relaxing and in one cell of its face, in Sr, Sn at 0.7 Å, Sr at 1.1 Å, Sr at 2.6 Å", "YB₂ ends, before relaxing and in one cell of its face, in B, B at 1.0 Å, Y at 1.9 Å, B at 2.9 Å"], "other_endings": ["in the same DFT with YB₂ ending in B, Y at 1.0 Å, B at 1.9 Å, B at 2.9 Å, which ranks 0.63 J/m² behind: electron barrier 0.37 eV, hole barrier 0.16 eV, dipole +1.92 eV and work of separation 1.64 J/m², with a bare work function of 4.45 eV for YB₂ and B–Sn nearest across (its joined cell's furthest atom, of Sr, moved 1.75 Å; less sure, for a rearranged joined cell)", "in the same DFT with YB₂ ending in Y, B at 1.0 Å, B at 1.9 Å, Y at 2.9 Å, which ranks 1.10 J/m² behind: electron barrier 0.21 eV, hole barrier 0.32 eV, dipole +0.57 eV and work of separation 0.93 J/m², with a bare work function of 2.94 eV for YB₂ and Y–Sn nearest across (its joined cell's furthest atom, of Sn, moved 0.61 Å)"], "bonding": "shortest distance across 2.31 Å (B–Sn, the film's atom first); contacts within 1.17 times their covalent radii and 0.7 Å of both atoms' shortest: B–Sn 3.3 per nm² at 2.31–2.54 Å, B–Sr 23.4 per nm² at 2.63–3.26 Å", "structure": {"cell_A": [[0.0, 8.388, 0.0], [-10.701, 0.0, 0.0], [0.0, 0.0, 51.2]], "symbols": "Sr Sn Sr Sr Sn Sr Sr Sn Sr Sr Sn Sr Sr Sn Sr Sr Sn Sr Sr Sn Sr Sr Sn Sr Sr Sn Sr Sr Sn Sr Sr Sn Sr Sr Sn Sr Sr Sn Sr Sr Sn Sr Sr Sn Sr Sr Sn Sr Sr Sn Sr Sr Sn Sr Sr Sn Sr Sr Sn Sr Y B B Y B B Y B B Y B B Y B B Y B B Y B B Y B B Y B B Y B B Y B B Y B B Y B B Y B B Y B B Y B B Y B B Y B B Y B B Y B B Y B B Y B B Y B B Y B B Y B B Y B B Y B B Y B B Y B B Y B B Y B B Y B B Y B B Y B B Y B B", "substrate_atoms": 60, "positions_from_the_learned_potential_A": [[-1.34, 3.94, 6.66], [-4.01, 2.15, 7.4], [-4.02, 7.22, 7.38], [-1.34, 1.19, 9.08], [-1.34, 6.26, 9.29], [-4.01, 4.05, 10.15], [-4.01, 8.21, 11.51], [-1.34, 2.11, 12.26], [-1.34, 5.5, 12.6], [-4.01, 2.88, 14.08], [-4.01, 6.28, 14.42], [-1.34, 0.18, 15.16], [-1.34, 4.37, 16.55], [-4.01, 2.09, 17.3], [-4.01, 7.08, 17.64], [-1.34, 1.31, 19.12], [-1.34, 6.3, 19.46], [-4.01, 4.02, 20.2], [-4.01, 8.21, 21.59], [-1.34, 2.11, 22.34], [-1.34, 5.5, 22.67], [-4.01, 2.88, 24.16], [-4.01, 6.28, 24.49], [-1.34, 0.18, 25.24], [-1.34, 4.36, 26.51], [-3.9, 1.8, 27.21], [-3.42, 7.22, 29.48], [-1.41, 2.07, 29.54], [-0.75, 5.29, 30.15], [-4.69, 3.68, 29.84], [-6.69, 3.94, 6.66], [-9.36, 2.15, 7.4], [-9.37, 7.22, 7.38], [-6.69, 1.19, 9.08], [-6.69, 6.26, 9.29], [-9.36, 4.05, 10.15], [-9.36, 8.21, 11.51], [-6.69, 2.11, 12.26], [-6.69, 5.5, 12.6], [-9.36, 2.88, 14.08], [-9.36, 6.28, 14.42], [-6.69, 0.18, 15.16], [-6.69, 4.37, 16.55], [-9.36, 2.09, 17.3], [-9.36, 7.08, 17.64], [-6.69, 1.31, 19.12], [-6.69, 6.3, 19.46], [-9.36, 4.02, 20.2], [-9.36, 8.21, 21.59], [-6.69, 2.11, 22.34], [-6.69, 5.5, 22.67], [-9.36, 2.88, 24.16], [-9.36, 6.28, 24.49], [-6.69, 0.18, 25.24], [-6.6, 4.52, 26.39], [-9.41, 1.89, 27.12], [-9.68, 7.39, 28.42], [-6.47, 0.9, 29.31], [-6.76, 6.23, 29.35], [-8.62, 3.73, 29.55], [-9.41, 5.33, 44.54], [-10.18, 7.73, 43.44], [-8.65, 7.13, 42.59], [-7.89, 4.73, 41.64], [-8.65, 7.13, 40.64], [-7.12, 6.53, 39.72], [-9.42, 5.33, 38.77], [-10.18, 7.73, 37.82], [-8.65, 7.13, 36.87], [-7.89, 4.73, 35.89], [-8.66, 7.15, 34.98], [-7.13, 6.56, 34.03], [-9.42, 5.42, 32.97], [-10.11, 7.65, 31.39], [-8.46, 7.07, 31.13], [-1.77, 6.53, 44.54], [-2.53, 0.54, 43.44], [-1.01, 8.32, 42.59], [-0.24, 5.93, 41.64], [-1.01, 8.33, 40.64], [-10.18, 7.73, 39.72], [-1.77, 6.53, 38.77], [-2.53, 0.54, 37.82], [-1.01, 8.33, 36.87], [-0.25, 5.9, 35.92], [-1.0, 8.32, 34.99], [-10.17, 7.72, 34.26], [-1.76, 6.55, 33.01], [-2.51, 0.47, 31.65], [-0.99, 8.19, 31.11], [-0.24, 1.74, 44.54], [-1.01, 4.13, 43.44], [-10.18, 3.53, 42.59], [-9.42, 1.13, 41.64], [-10.18, 3.53, 40.64], [-8.65, 2.93, 39.72], [-0.24, 1.74, 38.77], [-1.01, 4.13, 37.82], [-10.18, 3.53, 36.87], [-9.41, 1.16, 35.91], [-10.19, 3.53, 34.96], [-8.68, 2.94, 34.02], [-0.26, 1.59, 32.96], [-1.06, 4.04, 32.28], [-10.3, 3.54, 31.52], [-4.83, 7.73, 44.54], [-5.59, 1.73, 43.44], [-4.06, 1.13, 42.59], [-3.3, 7.13, 41.64], [-4.06, 1.14, 40.64], [-2.54, 0.54, 39.72], [-4.83, 7.73, 38.77], [-5.59, 1.74, 37.82], [-4.06, 1.14, 36.87], [-3.31, 7.11, 35.92], [-4.05, 1.12, 34.98], [-2.51, 0.53, 34.2], [-4.8, 7.77, 32.99], [-5.57, 1.78, 31.98], [-4.05, 1.14, 31.29], [-3.3, 2.94, 44.54], [-4.06, 5.33, 43.44], [-2.54, 4.73, 42.59], [-1.77, 2.33, 41.64], [-2.53, 4.73, 40.64], [-1.01, 4.13, 39.72], [-3.3, 2.94, 38.77], [-4.06, 5.33, 37.82], [-2.54, 4.73, 36.87], [-1.76, 2.35, 35.91], [-2.55, 4.73, 34.96], [-1.02, 4.12, 34.08], [-3.29, 2.88, 33.02], [-4.06, 5.35, 32.06], [-2.55, 4.69, 31.43], [-7.88, 0.54, 44.54], [-8.65, 2.93, 43.44], [-7.12, 2.33, 42.59], [-6.36, 8.32, 41.64], [-7.12, 2.34, 40.64], [-5.59, 1.74, 39.72], [-7.89, 0.54, 38.77], [-8.65, 2.94, 37.82], [-7.12, 2.34, 36.87], [-6.36, 8.33, 35.89], [-7.12, 2.33, 34.94], [-5.58, 1.74, 34.05], [-7.91, 0.53, 32.94], [-8.68, 2.97, 32.16], [-7.11, 2.42, 31.45], [-6.36, 4.14, 44.54], [-7.12, 6.53, 43.44], [-5.59, 5.93, 42.59], [-4.83, 3.53, 41.64], [-5.59, 5.93, 40.64], [-4.07, 5.33, 39.72], [-6.36, 4.13, 38.77], [-7.12, 6.53, 37.82], [-5.59, 5.93, 36.87], [-4.83, 3.54, 35.9], [-5.6, 5.95, 34.95], [-4.06, 5.34, 34.02], [-6.37, 4.18, 33.03], [-7.09, 6.56, 32.14], [-5.6, 5.98, 31.36]], "relaxed_positions_A": [[-1.34, 3.94, 6.66], [-4.01, 2.15, 7.4], [-4.02, 7.22, 7.38], [-1.34, 1.19, 9.08], [-1.34, 6.26, 9.29], [-4.01, 4.05, 10.15], [-4.01, 8.21, 11.51], [-1.34, 2.11, 12.26], [-1.34, 5.5, 12.6], [-4.01, 2.88, 14.08], [-4.01, 6.28, 14.42], [-1.34, 0.18, 15.16], [-1.34, 4.37, 16.55], [-4.01, 2.09, 17.3], [-4.01, 7.08, 17.64], [-1.34, 1.31, 19.12], [-1.34, 6.3, 19.46], [-4.01, 4.02, 20.2], [-4.01, 8.21, 21.59], [-1.34, 2.11, 22.34], [-1.34, 5.5, 22.67], [-4.01, 2.88, 24.16], [-4.01, 6.28, 24.49], [-1.34, 0.18, 25.24], [-1.32, 4.38, 26.48], [-3.85, 1.75, 27.24], [-3.43, 7.3, 29.53], [-1.39, 2.13, 29.62], [-0.75, 5.47, 30.18], [-4.66, 3.67, 29.81], [-6.69, 3.94, 6.66], [-9.36, 2.15, 7.4], [-9.37, 7.22, 7.38], [-6.69, 1.19, 9.08], [-6.69, 6.26, 9.29], [-9.36, 4.05, 10.15], [-9.36, 8.21, 11.51], [-6.69, 2.11, 12.26], [-6.69, 5.5, 12.6], [-9.36, 2.88, 14.08], [-9.36, 6.28, 14.42], [-6.69, 0.18, 15.16], [-6.69, 4.37, 16.55], [-9.36, 2.09, 17.3], [-9.36, 7.08, 17.64], [-6.69, 1.31, 19.12], [-6.69, 6.3, 19.46], [-9.36, 4.02, 20.2], [-9.36, 8.21, 21.59], [-6.69, 2.11, 22.34], [-6.69, 5.5, 22.67], [-9.36, 2.88, 24.16], [-9.36, 6.28, 24.49], [-6.69, 0.18, 25.24], [-6.66, 4.52, 26.33], [-9.42, 1.96, 27.15], [-9.62, 7.42, 28.33], [-6.53, 0.92, 29.3], [-6.67, 6.23, 29.3], [-8.61, 3.81, 29.55], [-9.43, 5.33, 44.51], [-10.19, 7.72, 43.42], [-8.66, 7.12, 42.56], [-7.9, 4.73, 41.61], [-8.66, 7.13, 40.61], [-7.14, 6.53, 39.69], [-9.43, 5.33, 38.74], [-10.19, 7.73, 37.79], [-8.66, 7.13, 36.84], [-7.91, 4.73, 35.88], [-8.66, 7.14, 34.98], [-7.14, 6.55, 34.03], [-9.42, 5.45, 32.99], [-10.11, 7.65, 31.39], [-8.47, 7.08, 31.14], [-1.78, 6.53, 44.51], [-2.55, 0.53, 43.42], [-1.02, 8.32, 42.56], [-0.26, 5.93, 41.61], [-1.02, 8.32, 40.61], [-10.19, 7.72, 39.69], [-1.79, 6.53, 38.74], [-2.55, 0.54, 37.79], [-1.02, 8.33, 36.84], [-0.27, 5.89, 35.9], [-1.01, 8.31, 34.96], [-10.18, 7.73, 34.28], [-1.8, 6.51, 33.03], [-2.53, 0.49, 31.93], [-1.01, 8.15, 31.17], [-0.25, 1.74, 44.51], [-1.02, 4.13, 43.42], [-10.19, 3.53, 42.56], [-9.43, 1.13, 41.61], [-10.19, 3.53, 40.61], [-8.66, 2.93, 39.69], [-0.26, 1.73, 38.74], [-1.02, 4.13, 37.79], [-10.19, 3.53, 36.84], [-9.41, 1.17, 35.9], [-10.2, 3.53, 34.96], [-8.69, 2.95, 34.03], [-0.25, 1.58, 32.98], [-1.05, 4.04, 32.25], [-10.26, 3.54, 31.58], [-4.84, 7.73, 44.51], [-5.61, 1.73, 43.42], [-4.08, 1.13, 42.56], [-3.31, 7.12, 41.61], [-4.08, 1.14, 40.61], [-2.55, 0.53, 39.69], [-4.84, 7.73, 38.74], [-5.61, 1.73, 37.79], [-4.08, 1.14, 36.84], [-3.32, 7.12, 35.88], [-4.07, 1.13, 34.93], [-2.54, 0.51, 34.02], [-4.86, 7.75, 32.99], [-5.6, 1.77, 32.03], [-4.07, 1.15, 31.36], [-3.31, 2.94, 44.51], [-4.08, 5.33, 43.42], [-2.55, 4.73, 42.56], [-1.78, 2.33, 41.61], [-2.55, 4.73, 40.61], [-1.02, 4.13, 39.69], [-3.31, 2.93, 38.74], [-4.08, 5.33, 37.79], [-2.55, 4.73, 36.84], [-1.78, 2.33, 35.87], [-2.56, 4.73, 34.96], [-1.02, 4.1, 34.08], [-3.29, 2.93, 33.02], [-4.06, 5.36, 32.06], [-2.55, 4.67, 31.39], [-7.9, 0.54, 44.51], [-8.66, 2.93, 43.42], [-7.13, 2.33, 42.56], [-6.37, 8.32, 41.61], [-7.13, 2.33, 40.61], [-5.61, 1.73, 39.69], [-7.9, 0.54, 38.74], [-8.66, 2.93, 37.79], [-7.14, 2.33, 36.84], [-6.37, 8.34, 35.87], [-7.13, 2.34, 34.93], [-5.61, 1.74, 34.03], [-7.93, 0.52, 32.97], [-8.67, 2.98, 32.18], [-7.13, 2.42, 31.49], [-6.37, 4.13, 44.51], [-7.13, 6.53, 43.42], [-5.61, 5.92, 42.56], [-4.84, 3.53, 41.61], [-5.6, 5.93, 40.61], [-4.08, 5.33, 39.69], [-6.37, 4.13, 38.74], [-7.13, 6.53, 37.79], [-5.61, 5.93, 36.84], [-4.84, 3.54, 35.87], [-5.61, 5.94, 34.94], [-4.08, 5.35, 34.01], [-6.37, 4.19, 33.03], [-7.1, 6.56, 32.12], [-5.57, 5.95, 31.35]], "largest_force_eV_per_A": 0.033}, "notes_on_the_results": {"warnings": ["The Fermi level has reached r²SCAN's own valence band, whose carriers hold it back, so the barriers are less sure. The edges are read just behind the relaxed atoms.", "A negative barrier's size isn't reliable, since the edges were corrected after the charge had settled, and the k-mesh misses the band's extremum. It means that there is little or no barrier, and that the other is about the gap.", "The joined cell has rearranged, moving an atom of Sr in Sr₂Sn by 1.9 Å, and another search could end elsewhere."]}, "run_times": ["structure search with the learned potential PET-MAD and D3 (165 atoms): 323 s on 16 vCPUs (AMD EPYC).", "r²SCAN+rVV10 potentials and edges of a bulk crystal in our DFT code (12 atoms): 5 s on 16 vCPUs (AMD EPYC).", "HSE06 band edges of a bulk crystal in our DFT code (12 atoms): 15 s on 16 vCPUs (Intel Xeon).", "r²SCAN+rVV10 relaxation of a slab in our DFT code (165 atoms): 3,020 s on 16 vCPUs (AMD EPYC).", "r²SCAN+rVV10 single point of a slab in our DFT code (165 atoms): 627 s on 60 vCPUs (AMD EPYC).", "r²SCAN+rVV10 relaxation of a slab in our DFT code, 6 runs (60 to 165 atoms): 75 to 858 s each on 16 vCPUs (AMD EPYC, Intel Xeon).", "r²SCAN+rVV10 single point of a slab in our DFT code, 4 runs (60 to 105 atoms): 93 to 142 s each on 16 vCPUs (AMD EPYC).", "r²SCAN+rVV10 single point of a slab in our DFT code, 2 runs (165 atoms): 271 to 357 s each on 60 vCPUs (Intel Xeon)."]}